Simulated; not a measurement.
{"material": "R-3m Bi(0001) on P-3m1 Bi₄GeTe₇(0001)", "family": "metals on semiconductors and insulators", "design": {"substrate": "Bi4GeTe7", "film": "Bi", "fit": 1}, "method": "Our DFT code. r²SCAN+rVV10 with PAW at 480 eV and a dipole correction, on two stoichiometric slabs that meet at one interface, in vacuum. A metal's slab is about 12 Å thick, and another's about 18 to 22 Å, or less in the densest crystals. The learned potential PET-MAD, with D3, thins the strained film, relaxes each slab's far face, and searches the placings of a few stored endings. It moves a magnetic metal, and some other magnets, only as a whole, and those thin as a usual metal does. For up to three pairs of endings, DFT then relaxes up to 6 Å on each side of the interface, with the rest of the film rigid, and the same atoms of each slab alone. The values are those of the pair with the highest work of separation less the cost of its two cuts, which is the potential's less what the bare slabs gain in DFT. Band edges are the unstrained bulk crystals' in HSE06, plus spin–orbit shifts from r²SCAN in VASP where an element is as heavy as Cu (in a magnet, only with Se, Br, Te or I). They are lined up by the atoms' potentials in each slab's middle, and followed to the interface along any field there. Where a metal's carriers enter r²SCAN's own bands, they are read just behind the relaxed atoms. The crystals were relaxed once beforehand in VASP's r²SCAN+rVV10, and PET-MAD ranked their faces.", "check_against_measurements": {"summary": "The barriers were compared with published measurements on 249 pairs, whatever face was measured and with a pair's two barriers related by its measured gap, and were 0.45 eV off for electrons and 0.53 for holes (root mean square), with the largest misses on wide gaps. Their differences between two substrates under one metal beat predicting none, though for electrons only narrowly without the gaps of over 5 eV, but those between two metals on one substrate didn't: they were 0.44 eV off against 0.38, though 70% of those measured at 0.2 eV or more had the right sign. The works were compared with those of 62 pairs, mostly from liquid drops on ceramics or glass and then raised by 28% (the median by which the solid metals' calculated surface energies exceed their liquids' measured surface tensions), and were 0.76 J/m² too high on average, most of all on nitrides, SiC and diamond, and their differences were worse than predicting none (1.04 against 0.54 J/m²). The dipole is unchecked. Where two metals' barriers were calculated to differ by 0.65 eV or more, the measured difference was typically a third of that, so a ranking of metals is the calculation's, and may not hold in real contacts. The 25 electron barriers that were calculated at 0.6 eV or less, with 1.5 eV or more for holes, were 0.5 eV too low on average. About a fifth of the library was added after this comparison: most of its magnets, ordered alloys and semimetals, every crystal of over 24 atoms, and those with Pr, Nd or a noble gas. Eleven electron barriers with those metals, seven of them Cr's, were then 0.77 eV off, or 0.43 without Cr on BN, which was 2.2 eV too low. Three more were stopped unfinished.", "properties": {"electron barrier": {"bar": "missed, with an error in a change of substrate of 0.63 eV, against a bar of 0.40 and 1.31 for predicting no change", "least_change_taken_as_resolved": "0.65 eV"}, "hole barrier": {"bar": "missed, with an error in a change of substrate of 0.80 eV, against a bar of 0.40 and 1.71 for predicting no change", "least_change_taken_as_resolved": "0.8 eV"}}, "failed": {"a barrier's change between two metals on one substrate": "an error of 0.44 eV, against a bar of 0.40 and 0.38 for predicting no change", "work of separation": "an error in a change of 1.04 J/m², against a bar of 0.45 and 0.54 for predicting no change"}}, "known_limit": "Against measurements of liquid metals on crystals with a gap, this method's works of separation did worse than predicting no change. They are those of ideal, clean faces, and can be many times the measured ones, above all on diamond, SiC and nitrides.", "no_result": "The band edges of bulk Bi₄GeTe₇ couldn't be calculated, so no DFT was run on the interface. The electrons did not reach self-consistency.", "run_times": ["structure search with the learned potential PET-MAD and D3 (18 atoms): 69 s on 16 vCPUs (AMD EPYC).", "r²SCAN+rVV10 potentials and edges of a bulk crystal in our DFT code (12 atoms): 7 s on 16 vCPUs (AMD EPYC).", "HSE06 band edges of a bulk crystal in our DFT code (12 atoms): 29 s on 16 vCPUs (AMD EPYC).", "a step, with no result: 416 s on 16 vCPUs (AMD EPYC)."]}